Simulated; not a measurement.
{"series": "added HX (2.8 per nm², or 3/2 for each (1×1) cell of the unreconstructed face), on bare monoclinic WO₃(001)", "what_changes": "the halogen X", "about": "These values are gathered from the members' own records, and the series may have further members that aren't given here. A pair of members is compared in the methods that have both. The methods disagree on it if two put it in opposite orders, each by more than any stated margin, and it's otherwise too close to tell if one is within that margin. Signs are counted likewise. A percentage is null where the mean size is within the margin. Agreement between methods doesn't show that they're right.", "quantities": [{"quantity": "the mean energy of HX(g) → HX(surface, split or whole), in eV", "methods_and_checks": ["r²SCAN+rVV10, on the lowest structures that a search on learned potentials and DFT's relaxations found. A mean or a change counts from the starting surface. RPBE, rev-vdW-DF2 and HSE06 are single points on the r²SCAN+rVV10 structures and lattice, and of those only rev-vdW-DF2 has dispersion. The cell keeps the untreated lattice, so a modified layer can be strained. Energies have no zero-point, thermal or spin–orbit terms, and none is a barrier. These values haven't been checked against measurements."], "members": [{"member": "F", "note": "The added atoms lie on the surface, and break none of its back bonds. Still whole: 0 of the 3 HF. Formed, and still on the surface: 1 H₂O (1 bonded to an atom of the surface).", "r²SCAN+rVV10": -1.05, "RPBE": -0.16, "rev-vdW-DF2": -0.84, "HSE06": -0.59}, {"member": "Cl", "note": "The added atoms lie on the surface, and break none of its back bonds. Still whole: 0 of the 3 HCl. Formed, and still on the surface: 1 H₂O (1 bonded to an atom of the surface).", "r²SCAN+rVV10": -0.92, "RPBE": 0.05, "rev-vdW-DF2": -0.75, "HSE06": -0.45}, {"member": "Br", "note": "The added atoms lie on the surface, and break none of its back bonds. Still whole: 0 of the 3 HBr. Formed, and still on the surface: 1 H₂O (1 bonded to an atom of the surface).", "r²SCAN+rVV10": -0.99, "RPBE": 0.02, "rev-vdW-DF2": -0.81, "HSE06": -0.49}], "agreement": {"margin": 0.03, "all methods": {"on_each_member's_sign": {"agree": 1, "disagree": 1, "too_close_to_tell": 1}, "on_each_pair's_order": {"agree": 1, "disagree": 0, "too_close_to_tell": 2}}, "RPBE against r²SCAN+rVV10": {"on_each_member's_sign": {"agree": 1, "disagree": 1, "too_close_to_tell": 1}, "on_each_pair's_order": {"agree": 2, "disagree": 0, "too_close_to_tell": 1}, "mean_difference": 0.957, "mean_absolute_difference_as_percent_of_the_mean_size": 97.0, "mean_absolute_difference_in_changes_between_members_as_percent_of_their_mean_size": 92.3}, "rev-vdW-DF2 against r²SCAN+rVV10": {"on_each_member's_sign": {"agree": 3, "disagree": 0}, "on_each_pair's_order": {"agree": 2, "disagree": 0, "too_close_to_tell": 1}, "mean_difference": 0.187, "mean_absolute_difference_as_percent_of_the_mean_size": 18.9, "mean_absolute_difference_in_changes_between_members_as_percent_of_their_mean_size": 30.8}, "HSE06 against r²SCAN+rVV10": {"on_each_member's_sign": {"agree": 3, "disagree": 0}, "on_each_pair's_order": {"agree": 3, "disagree": 0}, "mean_difference": 0.477, "mean_absolute_difference_as_percent_of_the_mean_size": 48.3, "mean_absolute_difference_in_changes_between_members_as_percent_of_their_mean_size": 30.8}}}, {"quantity": "the rise of the vacuum level over the slab's inside, in eV", "methods_and_checks": ["r²SCAN+rVV10, on the lowest structures that a search on learned potentials and DFT's relaxations found. A mean or a change counts from the starting surface. RPBE, rev-vdW-DF2 and HSE06 are single points on the r²SCAN+rVV10 structures and lattice, and of those only rev-vdW-DF2 has dispersion. The cell keeps the untreated lattice, so a modified layer can be strained. Energies have no zero-point, thermal or spin–orbit terms, and none is a barrier. These values haven't been checked against measurements."], "members": [{"member": "F", "r²SCAN+rVV10": 0.12, "RPBE": 0.12, "rev-vdW-DF2": 0.1, "HSE06": 0.16}, {"member": "Cl", "r²SCAN+rVV10": 0.15, "RPBE": 0.16, "rev-vdW-DF2": 0.1, "HSE06": 0.17}, {"member": "Br", "r²SCAN+rVV10": 0.08, "RPBE": 0.07, "rev-vdW-DF2": -0.01, "HSE06": 0.11}], "agreement": {"margin": 0.03, "all methods": {"on_each_member's_sign": {"agree": 2, "disagree": 0, "too_close_to_tell": 1}, "on_each_pair's_order": {"agree": 2, "disagree": 0, "too_close_to_tell": 1}}, "RPBE against r²SCAN+rVV10": {"on_each_member's_sign": {"agree": 3, "disagree": 0}, "on_each_pair's_order": {"agree": 2, "disagree": 0, "too_close_to_tell": 1}, "mean_difference": 0.0, "mean_absolute_difference_as_percent_of_the_mean_size": 5.7, "mean_absolute_difference_in_changes_between_members_as_percent_of_their_mean_size": 28.6}, "rev-vdW-DF2 against r²SCAN+rVV10": {"on_each_member's_sign": {"agree": 2, "disagree": 0, "too_close_to_tell": 1}, "on_each_pair's_order": {"agree": 2, "disagree": 0, "too_close_to_tell": 1}, "mean_difference": -0.0533, "mean_absolute_difference_as_percent_of_the_mean_size": 45.7, "mean_absolute_difference_in_changes_between_members_as_percent_of_their_mean_size": 100.0}, "HSE06 against r²SCAN+rVV10": {"on_each_member's_sign": {"agree": 3, "disagree": 0}, "on_each_pair's_order": {"agree": 2, "disagree": 0, "too_close_to_tell": 1}, "mean_difference": 0.03, "mean_absolute_difference_as_percent_of_the_mean_size": 25.7, "mean_absolute_difference_in_changes_between_members_as_percent_of_their_mean_size": 28.6}}}, {"quantity": "the energy to take off WO₂X₂(g), in eV", "methods_and_checks": ["r²SCAN+rVV10. Each value is one local removal from the lowest structure that a search found, with ligands from within 5 Å. What stays behind was only relaxed, so a value is an upper bound, and can jump by several eV between members with the atom that was within reach and how well its hole heals. All the methods share those structures, so their agreement doesn't make such a jump a trend in etching. None has been checked against a measurement. RPBE, rev-vdW-DF2 and HSE06 are single points on the r²SCAN+rVV10 structures and lattice, and of those only rev-vdW-DF2 has dispersion. The cell keeps the untreated lattice, so a modified layer can be strained. Energies have no zero-point, thermal or spin–orbit terms, and none is a barrier."], "members": [{"member": "F", "note": "Bonds cut: 5 W–O, 1 O–H and 2 W–F. It had 2 of its 4 ligands, and took 2 from other atoms. With the rest in its lowest known form it would be 4.19 eV in r²SCAN+rVV10.", "r²SCAN+rVV10": 4.35, "RPBE": 1.18, "rev-vdW-DF2": 3.62, "HSE06": 2.84}, {"member": "Cl", "note": "Bonds cut: 5 W–O, 1 O–H and 2 W–Cl. It had 2 of its 4 ligands, and took 2 from other atoms.", "r²SCAN+rVV10": 4.18, "RPBE": 0.86, "rev-vdW-DF2": 3.53, "HSE06": 2.53}, {"member": "Br", "note": "Bonds cut: 5 W–O and 1 W–Br. It had 3 of its 4 ligands, and took 1 from other atoms.", "r²SCAN+rVV10": 4.25, "RPBE": 0.82, "rev-vdW-DF2": 3.64, "HSE06": 2.53}], "agreement": {"margin": 0.03, "all methods": {"on_each_member's_sign": {"agree": 3, "disagree": 0}, "on_each_pair's_order": {"agree": 1, "disagree": 1, "too_close_to_tell": 1}}, "RPBE against r²SCAN+rVV10": {"on_each_member's_sign": {"agree": 3, "disagree": 0}, "on_each_pair's_order": {"agree": 2, "disagree": 1}, "mean_difference": -3.31, "mean_absolute_difference_as_percent_of_the_mean_size": 77.6, "mean_absolute_difference_in_changes_between_members_as_percent_of_their_mean_size": 152.9}, "rev-vdW-DF2 against r²SCAN+rVV10": {"on_each_member's_sign": {"agree": 3, "disagree": 0}, "on_each_pair's_order": {"agree": 2, "disagree": 0, "too_close_to_tell": 1}, "mean_difference": -0.663, "mean_absolute_difference_as_percent_of_the_mean_size": 15.6, "mean_absolute_difference_in_changes_between_members_as_percent_of_their_mean_size": 70.6}, "HSE06 against r²SCAN+rVV10": {"on_each_member's_sign": {"agree": 3, "disagree": 0}, "on_each_pair's_order": {"agree": 2, "disagree": 0, "too_close_to_tell": 1}, "mean_difference": -1.63, "mean_absolute_difference_as_percent_of_the_mean_size": 38.2, "mean_absolute_difference_in_changes_between_members_as_percent_of_their_mean_size": 123.5}}}, {"quantity": "the energy to take off H₂O(g), in eV", "methods_and_checks": ["r²SCAN+rVV10. Each value is one local removal from the lowest structure that a search found, with ligands from within 5 Å. What stays behind was only relaxed, so a value is an upper bound, and can jump by several eV between members with the atom that was within reach and how well its hole heals. All the methods share those structures, so their agreement doesn't make such a jump a trend in etching. None has been checked against a measurement. RPBE, rev-vdW-DF2 and HSE06 are single points on the r²SCAN+rVV10 structures and lattice, and of those only rev-vdW-DF2 has dispersion. The cell keeps the untreated lattice, so a modified layer can be strained. Energies have no zero-point, thermal or spin–orbit terms, and none is a barrier."], "members": [{"member": "F", "note": "Bonds cut: 1 W–O. It had 2 of its 2 ligands already.", "r²SCAN+rVV10": 1.31, "RPBE": 0.4, "rev-vdW-DF2": 1.11, "HSE06": 0.89}, {"member": "Cl", "note": "Bonds cut: 1 W–O. It had 2 of its 2 ligands already.", "r²SCAN+rVV10": 1.3, "RPBE": 0.38, "rev-vdW-DF2": 1.1, "HSE06": 0.89}, {"member": "Br", "note": "Bonds cut: 1 W–O. It had 2 of its 2 ligands already.", "r²SCAN+rVV10": 1.3, "RPBE": 0.4, "rev-vdW-DF2": 1.09, "HSE06": 0.91}], "agreement": {"margin": 0.03, "all methods": {"on_each_member's_sign": {"agree": 3, "disagree": 0}, "on_each_pair's_order": {"agree": 0, "disagree": 0, "too_close_to_tell": 3}}, "RPBE against r²SCAN+rVV10": {"on_each_member's_sign": {"agree": 3, "disagree": 0}, "on_each_pair's_order": {"agree": 0, "disagree": 0, "too_close_to_tell": 3}, "mean_difference": -0.91, "mean_absolute_difference_as_percent_of_the_mean_size": 69.8, "mean_absolute_difference_in_changes_between_members_as_percent_of_their_mean_size": null}, "rev-vdW-DF2 against r²SCAN+rVV10": {"on_each_member's_sign": {"agree": 3, "disagree": 0}, "on_each_pair's_order": {"agree": 0, "disagree": 0, "too_close_to_tell": 3}, "mean_difference": -0.203, "mean_absolute_difference_as_percent_of_the_mean_size": 15.6, "mean_absolute_difference_in_changes_between_members_as_percent_of_their_mean_size": null}, "HSE06 against r²SCAN+rVV10": {"on_each_member's_sign": {"agree": 3, "disagree": 0}, "on_each_pair's_order": {"agree": 0, "disagree": 0, "too_close_to_tell": 3}, "mean_difference": -0.407, "mean_absolute_difference_as_percent_of_the_mean_size": 31.2, "mean_absolute_difference_in_changes_between_members_as_percent_of_their_mean_size": null}}}]}